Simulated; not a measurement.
{"formula": "Fr2RbPbF6", "space_group": "Fm-3m", "property": "orbital make-up of the electronic states", "method": {"name": "r²SCAN, with Löwdin's projections of the states", "program": "our DFT code", "known_error": "In our tests on 61 crystals, our DFT code and VASP agreed within 0.05 eV on a centre and 1 point on a share nine times in ten, but another choice of orbitals often changes a share by 10 to 60% of itself, and typically moves a centre by 0.1 eV, or by 0.3 for an early metal's d and 0.7 for a metal's p."}, "notes": ["Our DFT code projects the states on free atoms' orbitals, made orthogonal by Löwdin's method, and our own script averages over energy, so counts and shares are approximate.", "A shell's centre is the mean energy of the middle 80% of its filled states, over all its element's atoms, and its marks are the means around their 10% and 90% points. Its count includes its share of the bonds, so a formally empty shell has one too.", "What a shell has below the lowest energy that is counted, as in the 2s bands of N, O and F, is left out, so its count can be short.", "Energies are from the valence-band top, and states are counted down to −12 eV, or −17 for Rb 4p and Pb 6s. A shell may have gaps between its marks, so its centre is a mean and needn't be a level. Weight in a distant band can pull a mark far out, and the centre too.", "The shares of the highest filled and the lowest empty state are means over any states that are degenerate with them. Those within 0.3 eV can differ, since a flatter band nearby can outweigh that state.", "The rest of the states lies in shells that aren't named, such as most elements' outer s, or in no orbital, as between the atoms. Most metals' empty p shells aren't projected on, so their neighbours' counts and shares take in part of that weight.", "These states are calculated without spin–orbit coupling, which would split Pb 6p and Rb 4p.", "The remaining notes are on the crystal's structure and ground state.", "Nearly all the compounds of Fr from which the hull is built are copies of like elements' compounds, so a missing competing phase is likelier than usual.", "r²SCAN can choose the wrong magnetic order, or give one to a crystal that really has none."], "caution": "The crystal's structure or ground state is in some doubt; see the notes after the results.", "values": {"filled_shells": {"Rb 4p": {"electrons_per_atom": 6.0, "centre_eV": -9.41, "lower_mark_eV": -9.5, "upper_mark_eV": -8.4}, "Pb 6s": {"electrons_per_atom": 1.4, "centre_eV": -5.87, "lower_mark_eV": -8.2, "upper_mark_eV": 0.0}, "Pb 6p": {"electrons_per_atom": 0.7, "centre_eV": -4.72, "lower_mark_eV": -6.2, "upper_mark_eV": -4.3}, "F 2p": {"electrons_per_atom": 5.7, "centre_eV": -3.6, "lower_mark_eV": -5.1, "upper_mark_eV": -3.1}}, "shares_within_0.3_eV_of_the_valence_band_top_percent": {"F 2p": 52, "Pb 6s": 41, "the rest": 7}, "shares_within_0.3_eV_of_the_conduction_band_bottom_percent": {"F 2p": 51, "Pb 6s": 41, "the rest": 8}, "shares_of_the_highest_filled_state_percent": {"F 2p": 53, "Pb 6s": 43, "the rest": 4}, "shares_of_the_lowest_empty_state_percent": {"F 2p": 49, "Pb 6s": 36, "the rest": 15}}, "structure": {"cell": {"a": 9.797}, "sites": [["Fr", "8c", 0.25, 0.25, 0.25], ["Rb", "4a", 0, 0, 0], ["Pb", "4b", 0.5, 0.5, 0.5], ["F", "24e", 0.2718, 0, 0]], "relaxed_in": "r²SCAN", "starting_structure": "a guess, made by putting other elements into another crystal's structure, with its cell estimated from like compounds, by learned potentials and a fit to DFT's volumes"}, "ground_state": {"method": "r²SCAN", "program": "our DFT code", "energy_above_hull_meV_per_atom": 30, "magnetic_order": "antiferromagnetic", "kind_of_order_is_decided_in_this_method": false}, "notes_on_the_results": {"notes": ["The highest energy at which Rb 4p holds most of the states is −9.34 eV, and the next band begins 1.35 eV above that.", "The remaining notes are on the crystal's structure and ground state.", "The magnetic order is undecided, since the lowest states are too close to rank with confidence.", "The gap depends on the order: in r²SCAN and on the same k-points, another state, with a net moment of 1.0 μB per formula unit, has a gap that is 0.35 eV narrower.", "Where a spin is spread over several atoms, as here, the gap in r²SCAN was typically about half of HSE06's in our tests.", "By the formula's charges, its Pb has a partly filled s shell, so in the real crystal those ions may split into two valences, and have no moments. In our tests the lowest forms of BaBiO₃, SrBiO₃ and BiO₂ had two Bi sites and no moments."]}, "run_times": {"this_property": ["Our DFT code, r²SCAN single point with density of states (20 atoms, 5×5×5 k-mesh, 10×10×10 k-mesh for the density of states, spin-polarised): 1.7 min on 16 vCPUs (Intel Xeon)."]}}